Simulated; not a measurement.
{"formula": "Ba2SnSe2S2", "space_group": "P2_1/m", "property": "dielectric response", "method": {"name": "r²SCAN perturbation theory for the field, and r²SCAN+rVV10 finite displacements for the vibrations, at 0 K", "program": "dft", "known_error": "In our tests against measurements, in r²SCAN, electronic permittivities of main-group and closed-shell compounds were typically 4% too high (65 crystals), and static ones under 20 were 4% off (85, mostly measured at room temperature)."}, "notes": ["The indices and the reflectance, at normal incidence, hold well below the gap and above the vibrations, and the polarisability is by Clausius and Mossotti's relation. A single permittivity is a mean over directions, and the single index and the reflectance follow from the mean electronic permittivity. The principal indices are listed lowest first, and the birefringence is their spread.", "Tensors have x along a and y in the plane of a and b, and a Born tensor is that of the atom at its site's listed position, with a row for each direction of the field. An element's sites are numbered in the structure's order.", "The listed frequencies are harmonic, at Γ and transverse, with each degenerate set given once. Stability away from Γ wasn't calculated.", "The values leave out spin–orbit coupling.", "The remaining notes are on the crystal's structure and ground state.", "The gap in r²SCAN+rVV10 is typically 20 to 30% too narrow, by our tests."], "structure": {"cell": {"a": 7.283, "b": 6.977, "c": 8.894, "beta": 108.18}, "sites": [["Ba", "2e", 0.2187, 0.25, 0.0555], ["Ba", "2e", 0.2428, 0.25, 0.5591], ["Sn", "2e", 0.7717, 0.25, 0.197], ["Se", "2e", 0.587, 0.25, 0.3917], ["Se", "2e", 0.5947, 0.25, 0.906], ["S", "4f", 0.0025, 0.0096, 0.7434]], "relaxed_in": "r²SCAN+rVV10", "starting_structure": "a guess, made by putting other elements into another crystal's structure, and relaxing or resizing it with learned potentials"}, "values": {"static_permittivity": 15.2, "electronic_permittivity": 5.08, "ionic_permittivity": 10.1, "refractive_index": 2.25, "principal_refractive_indices": [2.234, 2.237, 2.291], "birefringence": 0.057, "reflectance_below_the_gap": 0.149, "electronic_polarisability_Å3_per_formula_unit": 29.5, "static_permittivity_tensor": [[10.7, 0, 0.4], [0, 24.2, 0], [0.4, 0, 10.6]], "electronic_permittivity_tensor": [[5.02, 0, -0.06], [0, 4.99, 0], [-0.06, 0, 5.23]], "born_charges_e": [{"site": "Ba1", "mean": 2.51, "tensor": [[2.79, 0, -0.32], [0, 2.5, 0], [-0.05, 0, 2.24]]}, {"site": "Ba2", "mean": 2.86, "tensor": [[2.59, 0, 0.21], [0, 2.61, 0], [-0.09, 0, 3.38]]}, {"site": "Sn", "mean": 2.61, "tensor": [[2.63, 0, -0.05], [0, 2.41, 0], [-0.02, 0, 2.8]]}, {"site": "Se1", "mean": -2.03, "tensor": [[-2.46, 0, 0.54], [0, -1.59, 0], [0.71, 0, -2.04]]}, {"site": "Se2", "mean": -1.97, "tensor": [[-1.73, 0, -0.37], [0, -1.63, 0], [-0.55, 0, -2.53]]}, {"site": "S", "mean": -1.99, "tensor": [[-1.91, -0.08, 0], [0.08, -2.15, 0.04], [0, -0.04, -1.92]]}], "infrared_active_frequencies_cm-1": [34, 54, 59, 68, 78, 95, 95, 98, 108, 120, 151, 159, 182, 224, 231, 255, 344, 370], "permittivity_that_each_adds": [5.53, 0.1, 0.08, 0.29, 0.19, 0.01, 0.67, 0.97, 0.23, 0.15, 0.24, 0.31, 0.54, 0.11, 0.25, 0.25, 0.15, 0.05], "other_optical_frequencies_cm-1": [50, 51, 56, 61, 62, 69, 73, 81, 86, 94, 98, 106, 113, 156, 171, 204, 211, 231, 256, 345, 368], "highest_polar_longitudinal_frequency_cm-1": 377}, "ground_state": {"method": "r²SCAN+rVV10", "program": "dft", "energy_above_hull_meV_per_atom": 0, "magnetic_order": "none"}, "notes_on_the_results": {"notes": ["Of the 10.1 that the ions add to the mean permittivity, 5.53 comes from the vibration at 34 cm⁻¹ (kinetic energy 66% Se and 29% Ba) and 0.97 from that at 98 cm⁻¹ (48% Se and 48% Ba). The polar vibrations' mean frequency, weighted by what each adds and taken over inverse squares, is 44 cm⁻¹.", "The lowest optical vibration's kinetic energy is 66% Se and 29% Ba, and the highest one's 86% S and 14% Sn.", "The structure's symmetry forbids piezoelectricity."]}, "run_times": {"this_property": ["r²SCAN+rVV10 finite-difference Γ-point phonons with their ground state (14 atoms, 36 k-points): 2.1 min on 16 vCPUs (AMD EPYC).", "r²SCAN DFPT permittivity and Born charges with their ground state (14 atoms, 36 k-points, further k-points of its own for the field's response): 81 s on 16 vCPUs (AMD EPYC).", "Together these used 55 vCPU-minutes."]}}